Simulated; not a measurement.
{"material": "P-3m1 Ti₂O(0001) on Fd-3m ZnGa₂O₄(111)", "family": "metals on semiconductors and insulators", "design": {"substrate": "ZnGa2O4", "film": "Ti2O", "fit": 1}, "method": "One abrupt interface between two stoichiometric slabs in vacuum, at 0 K, with the film strained to the substrate. Indices are on the axes of each space group's standard setting. Each crystal was relaxed beforehand in r²SCAN+rVV10 in VASP. The learned potential PET-MAD ranked its faces and endings, and with D3 chose the arrangement, and but for magnetic metals and some other magnets set the film's thinning and inner displacements and each slab's far face, which DFT holds as they are. r²SCAN+rVV10 in our DFT code (PAW, 480 eV, dipole correction) relaxed up to 6 Å on each side of the interface, and the same atoms of each slab alone, for up to three pairs of endings. The values are those of the pair with the highest work of separation less the cost of its two cuts, which is the potential's less what the bare slabs gain in DFT. Band edges are those of the unstrained bulk crystals in HSE06, plus any spin–orbit shift from r²SCAN in VASP, lined up by the atoms' potentials in each slab's middle, and followed to the interface along any field there.", "check_against_measurements": {"summary": "The barriers were compared with published measurements on 249 pairs, whatever face was measured and with a pair's two barriers related by its measured gap, and were 0.45 eV off for electrons and 0.53 for holes (root mean square), with the largest misses on wide gaps. Their differences between two substrates under one metal beat predicting none, though for electrons only narrowly without the gaps of over 5 eV, but those between two metals on one substrate didn't: they were 0.44 eV off against 0.38, though 70% of those measured at 0.2 eV or more had the right sign. The works were compared with those of 62 pairs, mostly from liquid drops on ceramics or glass and then raised by 28% (the median by which the solid metals' calculated surface energies exceed their liquids' measured surface tensions), and were 0.76 J/m² too high on average, most of all on nitrides, SiC and diamond, and their differences were worse than predicting none (1.04 against 0.54 J/m²). The dipole is unchecked. Where two metals' barriers were calculated to differ by 0.65 eV or more, the measured difference was typically a third of that, so a ranking of metals is the calculation's, and may not hold in real contacts. The 25 electron barriers that were calculated at 0.6 eV or less, with 1.5 eV or more for holes, were 0.5 eV too low on average. About a fifth of the library was added after this comparison: most of its magnets, ordered alloys and semimetals, every crystal of over 24 atoms, and those with Pr, Nd or a noble gas. Eleven electron barriers with those metals, seven of them Cr's, were then 0.77 eV off, or 0.43 without Cr on BN, which was 2.2 eV too low. Three more were stopped unfinished.", "properties": {"electron barrier": {"bar": "missed, with an error in a change of substrate of 0.63 eV, against a bar of 0.40 and 1.31 for predicting no change", "least_change_taken_as_resolved": "0.65 eV"}, "hole barrier": {"bar": "missed, with an error in a change of substrate of 0.80 eV, against a bar of 0.40 and 1.71 for predicting no change", "least_change_taken_as_resolved": "0.8 eV"}}, "failed": {"a barrier's change between two metals on one substrate": "an error of 0.44 eV, against a bar of 0.40 and 0.38 for predicting no change", "work of separation": "an error in a change of 1.04 J/m², against a bar of 0.45 and 0.54 for predicting no change"}}, "known_limit": "Against measurements of liquid metals on crystals with a gap, this method's works of separation did worse than predicting no change. They are those of ideal, clean faces, and can be many times the measured ones, above all on diamond, SiC and nitrides. Our DFT code often warns that a k-mesh, which is shifted off Γ, lacks the crystal's symmetry. For 107 bulk crystals with that warning, the HSE06 gaps were within 0.1 eV of VASP's. Its effect on the slabs is untested.", "warnings": ["Nothing tests how far the two crystals would react in time, or whether this interface could be grown. Other faces, endings or oxygen contents can give very different values."], "caution": "Some of these results are doubtful; see the notes after them.", "substrate": {"formula": "ZnGa2O4", "space_group": "Fd-3m", "lattice_lengths_A": [8.322, 8.322, 8.322], "face": "(111)", "cells_in_the_ending": 2, "outer_planes_before_relaxing": "Ga, Zn₂ at 0.6 Å, O₈ at 1.3 Å, Ga₆ at 2.4 Å", "on_the_relaxed_bare_face": "each element's outermost atom lies at a depth of 0.0 Å for Ga, 0.7 Å for Zn and 0.8 Å for O", "hse06_gap_eV": 4.42, "r2scan_rvv10_gap_without_spin_orbit_coupling_eV": 3.2, "spin_orbit_coupling_included": true, "bare_ionisation_energy_eV": 6.49, "bare_electron_affinity_eV": 2.07}, "film": {"formula": "Ti2O", "space_group": "P-3m1", "lattice_lengths_A": [2.948, 2.948, 4.814], "face": "(0001)", "cells_in_the_ending": 1, "outer_planes_before_relaxing": "Ti, Ti at 2.2 Å", "on_the_relaxed_bare_face": "each element's outermost atom lies at a depth of 0.0 Å for Ti and 3.5 Å for O", "note": "The lattice lengths are the unstrained crystal's, and the bare levels the strained film's.", "bare_work_function_eV": 4.72}, "fit": "8 cells of Ti₂O(0001) on 2 of ZnGa₂O₄(111), with [11-20] along [1-10], in 60.0 Å² and 184 atoms; the film is strained by −0.2% and −0.2% in the plane and +0.1% along its normal", "values": {"electron_barrier_eV": -0.15, "hole_barrier_eV": 4.57, "work_of_separation_J_per_m2": 3.68, "shortest_distance_across_A": 1.99, "interface_dipole_eV": 2.8}, "standard_errors": {"electron_barrier_eV": 0.23, "hole_barrier_eV": 0.23, "interface_dipole_eV": 0.23}, "definitions": {"electron_barrier_eV": "The substrate's conduction edge less the Fermi level.", "hole_barrier_eV": "The Fermi level less the substrate's valence edge.", "work_of_separation_J_per_m2": "The energy to part the interface into two relaxed slabs, with the film still strained.", "shortest_distance_across_A": "The shortest distance between an atom of the substrate and one of the film.", "interface_dipole_eV": "How far joining raises the film's levels against the substrate's, from where a common vacuum level puts them.", "standard_errors": "Rough allowances for tied endings, a field in a slab, charge in r²SCAN's bands or a semimetal's gap on the k-mesh. They aren't statistical, and leave out the method's own error."}, "search": ["the learned potential PET-MAD, with D3's dispersion, relaxed 32 placings of 2 pairs of endings, and has a work of separation of 4.00 J/m² for this one", "ZnGa₂O₄(111) is made neutral by a partly filled outer plane, and ends, before relaxing and in 2 cells of its face, in Ga, Zn₂ at 0.6 Å, O₈ at 1.3 Å, Ga₆ at 2.4 Å", "Ti₂O ends, before relaxing and in one cell of its face, in Ti, Ti at 2.2 Å"], "other_endings": [], "bonding": "shortest distance across 1.99 Å (Ti–O, the film's atom first); contacts within 1.17 times their covalent radii and 0.7 Å of both atoms' shortest: Ti–O 8.3 per nm² at 1.99–2.11 Å, Ti–Zn 10.0 per nm² at 2.57–2.66 Å, Ti–Ga 5.0 per nm² at 2.57–2.60 Å", "structure": {"cell_A": [[-2.942, 5.096, 0.0], [-8.827, -5.096, 0.0], [0.0, 0.0, 46.08]], "symbols": "Ga Zn Zn O O O O O O O O Ga Ga Ga Ga Ga Ga O O O O O O O O Zn Zn Ga Ga Zn Zn O O O O O O O O Ga Ga Ga Ga Ga Ga O O O O O O O O Zn Zn Ga Ga Zn Zn O O O O O O O O Ga Ga Ga Ga Ga Ga O O O O O O O O Zn Zn Ga Ga Zn Zn O O O O O O O O Ga Ga Ga Ga Ga Ga O O O O O O O O Zn Zn Ga O Ti Ti O Ti Ti O Ti Ti O Ti Ti O Ti Ti O Ti Ti O Ti Ti O Ti Ti O Ti Ti O Ti Ti O Ti Ti O Ti Ti O Ti Ti O Ti Ti O Ti Ti O Ti Ti O Ti Ti O Ti Ti O Ti Ti O Ti Ti O Ti Ti O Ti Ti O Ti Ti O Ti Ti", "substrate_atoms": 112, "positions_from_the_learned_potential_A": [[-5.89, 3.39, 6.55], [-8.92, 1.65, 7.25], [-2.86, 1.74, 7.29], [-7.44, -2.47, 7.57], [-7.25, 2.6, 7.42], [-8.8, -0.12, 7.57], [-4.54, 2.58, 7.41], [-10.18, -2.48, 7.62], [-2.98, -0.13, 7.4], [-0.04, -0.02, 7.71], [-5.85, 0.02, 7.72], [-4.49, -0.83, 8.75], [-4.32, 4.3, 8.78], [-5.91, 1.62, 8.75], [-10.25, -0.83, 8.56], [-7.38, -0.87, 8.55], [-8.79, -3.37, 8.57], [-2.94, -1.69, 9.6], [-8.81, -1.69, 9.7], [-7.22, 0.8, 9.88], [-10.45, 0.76, 9.84], [-5.86, -1.56, 9.88], [-1.37, 0.77, 9.88], [-4.5, 0.8, 9.86], [-2.96, 3.53, 9.88], [-5.93, -3.42, 10.51], [-2.9, 1.72, 10.54], [-8.79, -5.08, 11.09], [-5.92, -0.02, 11.11], [-5.88, 3.4, 11.69], [-8.84, -1.7, 11.63], [-4.55, -0.77, 12.36], [-1.34, -0.77, 12.36], [-5.88, 1.54, 12.36], [-10.43, -0.77, 12.36], [-7.22, -0.77, 12.36], [-8.83, -3.55, 12.36], [-8.83, 1.7, 12.47], [-2.94, 1.7, 12.47], [-1.47, 0.85, 13.51], [-7.36, -4.25, 13.51], [-2.94, 3.4, 13.51], [-7.36, 0.85, 13.51], [-4.41, 0.85, 13.51], [-5.88, -1.7, 13.51], [-8.83, -5.1, 14.54], [-5.88, 0.0, 14.54], [-4.28, 2.47, 14.65], [-4.55, -2.63, 14.65], [-2.94, 0.16, 14.65], [-7.22, -2.63, 14.65], [-1.61, 2.47, 14.65], [-8.83, 0.16, 14.65], [-5.88, 3.4, 15.31], [-8.83, -1.7, 15.31], [-5.88, -3.4, 15.91], [-2.94, 1.7, 15.91], [-8.83, -5.1, 16.51], [-5.88, 0.0, 16.51], [-1.61, 0.93, 17.17], [-7.22, -4.17, 17.17], [-2.94, 3.24, 17.17], [-7.49, 0.93, 17.17], [-4.28, 0.93, 17.17], [-5.88, -1.85, 17.17], [-5.88, 3.4, 17.28], [-8.83, -1.7, 17.28], [-7.36, -2.55, 18.31], [-4.41, -2.55, 18.31], [-8.83, 0.0, 18.31], [-4.41, 2.55, 18.31], [-1.47, 2.55, 18.31], [-2.94, -0.0, 18.31], [-5.88, -3.4, 19.35], [-2.94, 1.7, 19.35], [-10.16, -0.93, 19.46], [-1.61, -0.93, 19.46], [-8.83, -3.24, 19.46], [-4.28, -0.93, 19.46], [-7.49, -0.93, 19.46], [-5.88, 1.85, 19.46], [-11.77, 0.0, 20.15], [-5.89, -0.0, 19.95], [-2.9, -1.67, 20.66], [-8.89, -1.73, 20.7], [-8.86, 1.68, 21.27], [-2.91, 1.72, 21.29], [-7.55, -2.52, 21.97], [-4.27, -2.46, 21.87], [-8.9, -0.18, 21.97], [-4.51, 2.68, 21.99], [-10.17, -2.48, 22.1], [-2.88, -0.15, 22.0], [-8.82, -5.09, 22.21], [-5.88, -0.0, 21.9], [-4.42, -0.85, 22.92], [-1.46, -0.84, 23.24], [-5.89, 1.7, 22.91], [-10.3, -0.83, 23.25], [-7.36, -0.85, 22.9], [-8.82, -3.41, 23.25], [-2.97, -1.71, 24.23], [-8.81, -1.69, 24.28], [-7.23, 0.76, 23.98], [-10.34, 0.82, 24.37], [-5.9, -1.54, 23.98], [-1.35, 0.78, 24.4], [-4.62, 0.73, 24.03], [-2.94, 3.54, 24.4], [-8.59, 1.83, 24.8], [-3.09, 1.61, 24.63], [-5.97, -0.04, 25.22], [-10.28, -2.55, 39.53], [-2.93, 1.7, 38.64], [-2.93, 3.39, 36.29], [-10.29, -2.55, 35.02], [-2.93, 1.7, 33.72], [-2.93, 3.41, 31.45], [-10.25, -2.52, 30.15], [-2.87, 1.73, 28.91], [-2.89, 3.41, 26.46], [-2.93, -0.0, 39.53], [-4.4, -0.85, 38.64], [-4.4, 0.84, 36.29], [-2.93, -0.0, 35.02], [-4.4, -0.85, 33.72], [-4.38, 0.86, 31.49], [-2.89, 0.0, 30.17], [-4.39, -0.87, 28.96], [-4.3, 0.9, 26.89], [-11.75, -0.0, 39.53], [-4.4, 4.25, 38.64], [-1.46, 0.84, 36.29], [-11.76, -0.0, 35.02], [-4.4, 4.25, 33.72], [-1.45, 0.85, 31.45], [-2.94, 5.09, 30.1], [-4.42, 4.24, 28.73], [-1.43, 0.89, 26.46], [-4.4, 2.55, 39.53], [-5.87, 1.7, 38.64], [-5.87, 3.39, 36.29], [-4.4, 2.55, 35.02], [-5.87, 1.7, 33.72], [-5.85, 3.41, 31.5], [-4.39, 2.59, 30.17], [-5.88, 1.71, 28.96], [-3.05, -1.76, 26.24], [-5.87, -0.0, 39.53], [-7.34, -0.85, 38.64], [-7.34, 0.84, 36.29], [-5.87, -0.0, 35.02], [-7.34, -0.85, 33.72], [-7.35, 0.85, 31.52], [-5.85, 0.02, 30.25], [-7.35, -0.85, 29.07], [-7.55, 0.81, 27.0], [-7.34, -2.55, 39.53], [-8.81, -3.4, 38.64], [-8.81, -1.71, 36.29], [-7.34, -2.55, 35.02], [-8.81, -3.4, 33.72], [-8.84, -1.71, 31.52], [-7.41, -2.57, 30.27], [-8.78, -3.37, 28.79], [-8.79, -1.67, 26.3], [-7.34, 2.55, 39.53], [-8.81, 1.7, 38.64], [-5.87, -1.71, 36.29], [-7.34, 2.55, 35.02], [-8.81, 1.7, 33.72], [-5.88, -1.7, 31.52], [-7.33, 2.56, 30.26], [-8.85, 1.68, 29.1], [-6.02, -1.84, 26.99], [-8.81, -0.0, 39.53], [-10.28, -0.85, 38.64], [-10.28, 0.84, 36.29], [-8.82, -0.0, 35.02], [-10.29, -0.85, 33.72], [-10.31, 0.83, 31.5], [-8.86, -0.04, 30.27], [-10.25, -0.83, 28.79], [-7.42, -4.28, 26.38]], "relaxed_positions_A": [[-5.89, 3.39, 6.55], [-8.92, 1.65, 7.25], [-2.86, 1.74, 7.29], [-7.44, -2.47, 7.57], [-7.25, 2.6, 7.42], [-8.8, -0.12, 7.57], [-4.54, 2.58, 7.41], [-10.18, -2.48, 7.62], [-2.98, -0.13, 7.4], [-0.04, -0.02, 7.71], [-5.85, 0.02, 7.72], [-4.49, -0.83, 8.75], [-4.32, 4.3, 8.78], [-5.91, 1.62, 8.75], [-10.25, -0.83, 8.56], [-7.38, -0.87, 8.55], [-8.79, -3.37, 8.57], [-2.94, -1.69, 9.6], [-8.81, -1.69, 9.7], [-7.22, 0.8, 9.88], [-10.45, 0.76, 9.84], [-5.86, -1.56, 9.88], [-1.37, 0.77, 9.88], [-4.5, 0.8, 9.86], [-2.96, 3.53, 9.88], [-5.93, -3.42, 10.51], [-2.9, 1.72, 10.54], [-8.79, -5.08, 11.09], [-5.92, -0.02, 11.11], [-5.88, 3.4, 11.69], [-8.84, -1.7, 11.63], [-4.55, -0.77, 12.36], [-1.34, -0.77, 12.36], [-5.88, 1.54, 12.36], [-10.43, -0.77, 12.36], [-7.22, -0.77, 12.36], [-8.83, -3.55, 12.36], [-8.83, 1.7, 12.47], [-2.94, 1.7, 12.47], [-1.47, 0.85, 13.51], [-7.36, -4.25, 13.51], [-2.94, 3.4, 13.51], [-7.36, 0.85, 13.51], [-4.41, 0.85, 13.51], [-5.88, -1.7, 13.51], [-8.83, -5.1, 14.54], [-5.88, 0.0, 14.54], [-4.28, 2.47, 14.65], [-4.55, -2.63, 14.65], [-2.94, 0.16, 14.65], [-7.22, -2.63, 14.65], [-1.61, 2.47, 14.65], [-8.83, 0.16, 14.65], [-5.88, 3.4, 15.31], [-8.83, -1.7, 15.31], [-5.88, -3.4, 15.91], [-2.94, 1.7, 15.91], [-8.83, -5.1, 16.51], [-5.88, 0.0, 16.51], [-1.61, 0.93, 17.17], [-7.22, -4.17, 17.17], [-2.94, 3.24, 17.17], [-7.49, 0.93, 17.17], [-4.28, 0.93, 17.17], [-5.88, -1.85, 17.17], [-5.88, 3.4, 17.28], [-8.83, -1.7, 17.28], [-7.36, -2.55, 18.31], [-4.41, -2.55, 18.31], [-8.83, 0.0, 18.31], [-4.41, 2.55, 18.31], [-1.47, 2.55, 18.31], [-2.94, 0.0, 18.31], [-5.88, -3.4, 19.35], [-2.94, 1.7, 19.35], [-10.16, -0.93, 19.46], [-1.61, -0.93, 19.46], [-8.83, -3.24, 19.46], [-4.28, -0.93, 19.46], [-7.49, -0.93, 19.46], [-5.88, 1.85, 19.46], [-11.76, 0.0, 20.18], [-5.89, -0.0, 19.94], [-2.89, -1.67, 20.67], [-8.9, -1.74, 20.72], [-8.87, 1.68, 21.29], [-2.91, 1.71, 21.31], [-7.56, -2.53, 21.96], [-4.26, -2.46, 21.85], [-8.91, -0.19, 21.96], [-4.51, 2.68, 21.99], [-10.18, -2.48, 22.1], [-2.88, -0.15, 21.99], [-8.82, -5.09, 22.22], [-5.89, -0.0, 21.87], [-4.42, -0.85, 22.9], [-1.45, -0.84, 23.27], [-5.89, 1.69, 22.9], [-10.31, -0.84, 23.28], [-7.36, -0.85, 22.88], [-8.82, -3.41, 23.28], [-2.98, -1.72, 24.23], [-8.8, -1.69, 24.29], [-7.24, 0.76, 23.93], [-10.34, 0.82, 24.41], [-5.9, -1.56, 23.93], [-1.35, 0.78, 24.43], [-4.62, 0.73, 23.99], [-2.94, 3.54, 24.43], [-8.55, 1.86, 24.84], [-3.11, 1.6, 24.67], [-5.99, -0.06, 25.19], [-10.28, -2.54, 39.59], [-2.92, 1.71, 38.7], [-2.92, 3.4, 36.35], [-10.28, -2.54, 35.08], [-2.93, 1.7, 33.78], [-2.92, 3.41, 31.52], [-10.26, -2.53, 30.21], [-2.88, 1.73, 28.98], [-2.9, 3.36, 26.52], [-2.92, 0.01, 39.59], [-4.4, -0.84, 38.7], [-4.4, 0.85, 36.35], [-2.93, 0.01, 35.08], [-4.4, -0.84, 33.78], [-4.38, 0.86, 31.56], [-2.9, 0.0, 30.23], [-4.37, -0.87, 28.97], [-4.32, 0.9, 26.93], [-11.75, 0.01, 39.59], [-4.4, 4.25, 38.7], [-1.45, 0.85, 36.35], [-11.75, 0.01, 35.08], [-4.4, 4.25, 33.78], [-1.44, 0.85, 31.52], [-2.95, 5.09, 30.17], [-4.42, 4.24, 28.76], [-1.48, 0.9, 26.52], [-4.39, 2.55, 39.59], [-5.87, 1.71, 38.7], [-5.87, 3.4, 36.35], [-4.4, 2.55, 35.08], [-5.87, 1.7, 33.78], [-5.85, 3.42, 31.56], [-4.39, 2.58, 30.23], [-5.88, 1.74, 28.97], [-3.07, -1.77, 26.23], [-5.87, 0.01, 39.59], [-7.34, -0.84, 38.7], [-7.34, 0.85, 36.35], [-5.87, 0.01, 35.08], [-7.34, -0.84, 33.78], [-7.34, 0.85, 31.58], [-5.84, 0.02, 30.32], [-7.34, -0.84, 29.1], [-7.53, 0.81, 27.05], [-7.34, -2.54, 39.59], [-8.81, -3.39, 38.7], [-8.81, -1.7, 36.35], [-7.34, -2.54, 35.08], [-8.81, -3.39, 33.78], [-8.84, -1.71, 31.56], [-7.4, -2.56, 30.32], [-8.77, -3.37, 28.83], [-8.75, -1.65, 26.29], [-7.34, 2.55, 39.59], [-8.81, 1.71, 38.7], [-5.87, -1.7, 36.35], [-7.34, 2.55, 35.08], [-8.81, 1.7, 33.78], [-5.87, -1.69, 31.58], [-7.32, 2.57, 30.32], [-8.84, 1.69, 29.16], [-6.0, -1.84, 27.05], [-8.81, 0.01, 39.59], [-10.28, -0.84, 38.7], [-10.28, 0.85, 36.35], [-8.81, 0.01, 35.08], [-10.28, -0.84, 33.78], [-10.31, 0.84, 31.56], [-8.86, -0.03, 30.32], [-10.24, -0.82, 28.83], [-7.38, -4.26, 26.39]], "largest_force_eV_per_A": 0.046}, "notes_on_the_results": {"warnings": ["The slab of ZnGa₂O₄ carries a field, by which its levels are put 1.54 eV lower at the interface than in its middle. The values are less sure for that.", "Alone, the slab of ZnGa₂O₄ has states deep in its gap, as a face that isn't fully reconstructed does. Its bare levels, the dipole and the work may therefore be far from a real surface's, and so may the line-up where the crystals hardly bond.", "A negative barrier's size isn't reliable, since the edges were corrected after the charge had settled, and the k-mesh misses the band's extremum. It means that there is little or no barrier, and that the other is about the gap."]}, "run_times": ["structure search with the learned potential PET-MAD and D3 (184 atoms): 552 s on 16 vCPUs (AMD EPYC).", "r²SCAN+rVV10 potentials and edges of a bulk crystal in our DFT code (14 atoms): 4 s on 16 vCPUs (AMD EPYC).", "HSE06 band edges of a bulk crystal in our DFT code (14 atoms): 18 s on 16 vCPUs (Intel Xeon).", "r²SCAN+rVV10 relaxation of a slab in our DFT code, 3 runs (72 to 184 atoms): 108 to 966 s each on 16 vCPUs (AMD EPYC, Intel Xeon).", "r²SCAN+rVV10 single point of a slab in our DFT code (184 atoms): 251 s on 60 vCPUs (AMD EPYC).", "r²SCAN+rVV10 single point of a slab in our DFT code, 2 runs (72 to 112 atoms): 181 to 281 s each on 16 vCPUs (Intel Xeon)."]}